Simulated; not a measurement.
{"film": "amorphous InGaZnO₄ of low density (5.24 g/cm³)", "defect": "one added Cl", "series": "Added Cl atoms in amorphous InGaZnO₄ of low density (5.24 g/cm³), from site to site", "method": "Plane-wave PAW DFT in our DFT code, at the one k-point (¼, ¼, ¼) and at the film's own fixed lattice. r²SCAN found the structures, with the middle of a smooth cutoff at 330 eV in the searches and then at 540 eV. HSE06, DD-PBE0 and HISS are single points at those structures, at 510 eV. DD-PBE0 has 1/ε∞ = 0.307 of exact exchange, by the film's calculated ε∞, and HISS is a double range-separated hybrid. An even number of electrons was relaxed without spin, and then tested for a lower magnetic state in r²SCAN, but not in the hybrids. \"HSE06, relaxed\" is no single point, but has each structure converged again in HSE06. At each charge DFT relaxed starting structures about the site. Where a first round of those gave a form of the wanted sort, with an even number of electrons, a learned potential proposed more. The lowest form of that sort was taken, which needn't be the lowest in the cell. Where hops were searched, it then settled, step by step, into any lower minimum that it reaches with its charge kept, either over less than 0.2 eV or, if that minimum is no hop away, by a way no higher than its lowest hop. The film wasn't annealed about it. Only the ion Cl⁻ was searched, between the film's atoms or in the place of an O that it pushes out. The first starts lay within about 3.5 Å of the chosen O, and were followed wherever they relaxed to. A hop moves the defect by over 1.5 Å, or changes which anions are bonded to each other. It keeps its charge all the way, and in r²SCAN has a barrier back of at least 0.15 eV. Ways on which the charge leaves for a band weren't aimed at, and don't count. A move of under 2.5 Å counts only if the ion both loses a metal and gains one. Changing places with an O was hardly searched. A hop may only cross the void that it's in, and leaving that can take several times as much, so the lowest doesn't show how mobile it is. A hop's barrier is r²SCAN's highest saddle over the start, with no zero-point energy or correction for images. Where it has several, those within 0.1 eV of that one were tested too, and some lower ones, as where its prefactor is large. Its rate adds the waiting time over any of them that lengthens the wait by a quarter or more in some method. An untested one may still be the slowest. A rate is along that one way, and counts no time in any minimum but the start. A hop's end may fall further. A single hop may be undone, so these aren't the activation energies of diffusion. Climbing-image nudged elastic bands (NEBs) ran towards the likeliest neighbouring minima. A saddle was sought at each hump, and any that converged was relaxed down both sides, until saddles, or NEBs with no hump, joined the two ends, or a few rounds had run. The lowest hops found are given, with each sort of end in turn. Rates are from harmonic transition-state theory with quantum modes and no thermal expansion, times Skodje and Truhlar's tunnelling factor for a parabolic barrier. A prefactor is one saddle's rate divided by exp(−barrier/kT), so it includes the zero-point energy, which the barrier leaves out. Every method's rate has r²SCAN's prefactor, in which any other mode within 15 cm⁻¹ of zero counts as 15. The modes are the whole cell's, at the lower cutoff. Structures and charges are r²SCAN's. A way that was still unjoined after a few rounds of NEBs was dropped, unless those put it under every joined hop, in which case more were run. In, Ga and Zn count as bonded to O, F or N within 2.65, 2.35 and 2.5 Å, and to Cl within 0.35 more. Two anions are bonded within 2.1 Å, or 2.3 with Cl. A metal's count of O leaves out an added O₂. Its bond to O is broken or made if it passes that length by 0.15 Å on both sides.", "film's_making": "The film is modelled by 8 cubic, periodic and stoichiometric cells of 168 atoms, with no surface and no hydrogen of their own. A learned potential cooled each from a melt, at 10 K/ps from 1,900 to 700 K, in a swollen box that it then released, which left it less dense, with wider voids. r²SCAN relaxed the cells to zero pressure, though a cube keeps a shear stress of about 1 GPa, and aged them: it put a vacancy (neutral, and +2) or a proton at each O, or a hydride beside each metal atom, relaxed, undid that and relaxed again, and kept any form that was over 0.04 eV lower with no O–O or metal–metal bond. A wider search can still find lower ones. A sputtered or ALD film isn't made so, and its structure may differ.", "known_errors": "At 14 sites of seven such defects in two compositions, r²SCAN's search was repeated with about twice the starts and paths. Two, of F and Cl in an O's place, found lower starts and hadn't ended. Of the others' 14 lowest barriers, eight stayed within 0.05 eV, and six fell, by 3 to 23%, so a lower hop is often missed. Converged again in cells four times as large, in r²SCAN at the lower cutoff, 13 barriers moved by 0.06 eV (root mean square; 4% of their mean), and one of them by about 20%. Another, which moves 26 atoms, didn't converge there. At the same structures, 94 r²SCAN barriers, none of them O₂'s, differed in VASP by 0.05 eV (root mean square; 4% of their mean), and the oxide ion's by 9%. Against the RPA at the same structures, 131 barriers of F, Cl, N₂ and the oxide ion differed by 8% in r²SCAN, 4% in HSE06, 5% in DD-PBE0 and 14% in HISS (root mean squares, over their mean of 1.3 eV). These defects' prefactors weren't tested, and nor was the harmonic approximation.", "lab_check": "We know of no measured barrier or rate that is surely this defect's, so these values are unchecked.", "cell": {"atoms": "In24 Ga24 Zn24 O96", "side_Å": 13.11, "film's_density_g/cm³": 5.24}, "site": "cell 2, site 117, an O that was chosen at random, apart from its cell's others", "charges": [{"charge": "−1", "start": {"it_is": "a chloride ion", "its_anions": [{"atom": "Cl", "its_metals_(and_how_many_O_each_has)": "Zn at 2.40 Å (3 O), In at 2.66 Å (4 O)", "Bader_charge_e": -0.66}]}, "search": "21 relaxations at neighbouring places, 31 NEBs and 17 saddles, some of which may be the same", "hops": [{"hop": "Cl moves to another place", "its_move_Å": 2.79, "its_metals": {"kept": "In", "lost": "Zn", "gained": "In"}, "saddles_on_the_way": 1, "film's_change": {"furthest_move": "Cl by 2.79 Å", "move_over_0.5_Å": "1 Cl, 1 In and 1 Zn", "bonds_broken": "1 In–O", "bonds_made": "1 In–O"}, "saddle": {"its_unstable_mode_moves_most": "Cl", "its_anions": [{"atom": "Cl", "its_metals_(and_how_many_O_each_has)": "In at 2.51 Å (4 O)", "Bader_charge_e": -0.69}], "atoms_within_3.5_Å_of_the_moving_Cl_xyz": "Cl 0.00 0.00 0.00; In 1.29 -0.70 -2.03; O -1.48 -1.38 2.40; O 0.79 1.14 -2.84; O 1.45 -2.59 -1.19; O -1.91 1.89 1.87; O 2.60 1.87 -0.80; In -2.77 0.09 1.84", "imaginary_wavenumber_cm⁻¹": 53}, "end": {"it_is": "a chloride ion", "its_anions": [{"atom": "Cl", "its_metals_(and_how_many_O_each_has)": "In at 2.68 Å (4 O), In at 2.74 Å (4 O)", "Bader_charge_e": -0.7}]}, "end_over_the_start_eV": {"r²SCAN": -0.03, "HSE06": 0.03, "DD-PBE0": 0.08, "HISS": 0.14, "HSE06, relaxed": 0.03}, "barrier_eV": {"r²SCAN": 0.34, "HSE06": 0.35, "DD-PBE0": 0.37, "HISS": 0.38, "HSE06, relaxed": 0.36}, "barrier's_range_across_methods": {"eV": 0.04, "percent_of_their_mean": 12}, "zero-point_change_eV": -0.02, "rates": {"100 °C": {"prefactor_THz": 7.3, "log10_of_the_rate_per_second": {"r²SCAN": 8.3, "HSE06": 8.1, "DD-PBE0": 7.9, "HISS": 7.7, "HSE06, relaxed": 8.0}, "range_in_decades": 0.6}, "250 °C": {"prefactor_THz": 7.2, "log10_of_the_rate_per_second": {"r²SCAN": 9.6, "HSE06": 9.5, "DD-PBE0": 9.3, "HISS": 9.2, "HSE06, relaxed": 9.4}, "range_in_decades": 0.4}, "400 °C": {"prefactor_THz": 7.2, "log10_of_the_rate_per_second": {"r²SCAN": 10.3, "HSE06": 10.2, "DD-PBE0": 10.1, "HISS": 10.0, "HSE06, relaxed": 10.2}, "range_in_decades": 0.3}}}, {"hop": "Cl moves to another place", "its_move_Å": 1.81, "its_metals": {"kept": "Zn", "lost": "In", "gained": "Ga"}, "saddles_on_the_way": 2, "film's_change": {"furthest_move": "O by 2.68 Å", "move_over_0.5_Å": "4 O, 1 Cl, 1 Zn and 2 Ga", "bonds_broken": "2 In–O, 3 Ga–O and 5 Zn–O", "bonds_made": "4 In–O, 4 Ga–O and 1 Zn–O"}, "saddle": {"its_unstable_mode_moves_most": "O", "its_anions": [{"atom": "Cl", "its_metals_(and_how_many_O_each_has)": "Zn at 2.25 Å (3 O), Ga at 2.46 Å (4 O)", "Bader_charge_e": -0.63}], "moving_O's_metals": "Ga at 1.89 Å (4 O), Zn at 1.95 Å (5 O), Ga at 1.96 Å (5 O)", "atoms_within_3.5_Å_of_the_moving_O_xyz": "O 0.00 0.00 0.00; Ga 0.00 -0.51 -1.82; Zn -0.23 0.30 1.91; Ga 1.51 1.23 -0.16; O 1.67 0.44 -1.83; O 1.77 0.62 1.72; O 0.26 2.75 -0.28; O -1.34 0.62 -2.37; Zn 2.08 -1.29 1.40; Ga -1.58 2.09 -1.10; Cl -0.92 -2.63 -0.99; O -2.20 0.47 2.14; O -0.29 -1.33 3.02; Zn -3.28 -0.22 0.61", "imaginary_wavenumber_cm⁻¹": 129}, "end": {"it_is": "a chloride ion", "its_anions": [{"atom": "Cl", "its_metals_(and_how_many_O_each_has)": "Zn at 2.25 Å (3 O), Ga at 2.43 Å (4 O)", "Bader_charge_e": -0.64}]}, "end_over_the_start_eV": {"r²SCAN": 1.56, "HSE06": 1.59, "DD-PBE0": 1.6, "HISS": 1.68, "HSE06, relaxed": 1.58}, "barrier_eV": {"r²SCAN": 2.68, "HSE06": 2.8, "DD-PBE0": 2.87, "HISS": 3.1, "HSE06, relaxed": 2.79}, "barrier's_range_across_methods": {"eV": 0.42, "percent_of_their_mean": 15}, "zero-point_change_eV": -0.02, "rates": {"100 °C": {"prefactor_THz": 0.4, "log10_of_the_rate_per_second": {"r²SCAN": -24.5, "HSE06": -26.2, "DD-PBE0": -27.2, "HISS": -30.3, "HSE06, relaxed": -26.0}, "range_in_decades": 5.7}, "250 °C": {"prefactor_THz": 0.34, "log10_of_the_rate_per_second": {"r²SCAN": -14.3, "HSE06": -15.4, "DD-PBE0": -16.1, "HISS": -18.3, "HSE06, relaxed": -15.3}, "range_in_decades": 4.1}, "400 °C": {"prefactor_THz": 0.32, "log10_of_the_rate_per_second": {"r²SCAN": -8.5, "HSE06": -9.4, "DD-PBE0": -10.0, "HISS": -11.7, "HSE06, relaxed": -9.4}, "range_in_decades": 3.2}}}], "barriers_of_the_other_hops_that_were_found,_in_r²SCAN_at_the_lower_cutoff_eV": [2.81]}], "note_on_the_runs": "A run of rough relaxations has up to four, with the time of all and the steps of the longest.", "run_times": ["rough r²SCAN relaxations of a search, in our DFT code, 6 runs (169 atoms): 143 to 904 s each on 4 vCPUs (AMD EPYC).", "rough r²SCAN bands, with their saddles and descents, in our DFT code, 31 runs (169 atoms): 184 to 3,921 s each on 4 vCPUs (AMD EPYC, AMD EPYC 9755, Intel Xeon).", "r²SCAN saddle search and single point, in our DFT code, 2 runs (169 atoms): 385 to 467 s each on 8 vCPUs (AMD EPYC 9755).", "single points in HSE06, DD-PBE0, HISS, with the search for lower states, in our DFT code, 4 runs (169 atoms): 41 to 101 s each on one H100.", "HSE06 saddle search and single point, in our DFT code, 2 runs (169 atoms): 32 to 38 s each on one H100.", "r²SCAN relaxation and single point, in our DFT code, 2 runs (169 atoms): 283 to 293 s each on 8 vCPUs (AMD EPYC 9755).", "HSE06 relaxation and single point, in our DFT code, 2 runs (169 atoms): 23 to 35 s each on one H100.", "the whole cell's rough r²SCAN force constants, by finite differences, in our DFT code, 3 runs (169 atoms): 203 to 254 s each on one H100."]}